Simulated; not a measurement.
{"formula": "Y3Pt2Zn3", "space_group": "P-62m", "property": "Bader charges", "method": {"name": "r²SCAN, with Bader's analysis of the density", "program": "our DFT code", "known_error": "In our tests on over 100 crystals, our DFT code's and VASP's mean charges of an element differed by 0.01 e in the median, and by about 0.3 e at most, in perchlorates, where our DFT code's match a calculation with all the electrons."}, "notes": ["A Bader charge is not an oxidation state: in a salt it's usually smaller, and in an alloy it also counts how the atoms share the space.", "Our own script averages the atoms' charges, and gives any maximum of the density on a bond between two like atoms of a non-metal or metalloid to those atoms.", "Electrons between the atoms, as in an electride, count as an atom's unless the density has a maximum there.", "The values leave out spin–orbit coupling."], "structure": {"cell": {"a": 7.15, "c": 3.797}, "sites": [["Y", "3f", 0.4021, 0, 0], ["Pt", "2d", "1/3", "2/3", 0.5], ["Zn", "3g", 0.7706, 0, 0.5]], "relaxed_in": "r²SCAN", "starting_structure": "a guess, made by putting other elements into a known structure and scaling its cell"}, "values": {"mean_charges_e": {"Y": 1.69, "Pt": -1.85, "Zn": -0.46}, "mean_basin_volumes_Å3": {"Y": 15.5, "Pt": 27.6, "Zn": 22.1}}, "ground_state": {"method": "r²SCAN", "program": "our DFT code", "energy_above_hull_meV_per_atom": 96, "magnetic_order": "none"}, "run_times": {"this_property": ["Our DFT code, r²SCAN single point with Bader charges (8 atoms, 637 k-points, spin-polarised): 87 s on 4 vCPUs (AMD EPYC)."]}}